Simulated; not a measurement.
{"reaction": "Ti(CH3)Cl3 + BH3 → TiHCl3 + BH2CH3", "what": "Exchange of ligands in the gas: CH3 on Ti changes places with H on the B of BH3.", "about": "One reaction of two uncharged molecules in the gas. The first is a precursor for atomic layer or chemical vapour deposition, a fragment of one or the product of its earlier exchanges, and the other a co-reactant, etchant, by-product or radical that it may meet. Such reactions run where doses overlap, and are only analogues of those on a surface. The reaction was listed by rule, so the same pair may react faster in another way, and its molecules may never have been made. Each is taken as a monomer, though some, such as BH3 and many of Al's, dimerise. Formulas show which atoms are joined, and no multiple bonds.", "method": {"program": "PySCF 2.15.1, in Gaussian basis sets with density fitting. Elements beyond Kr have scalar-relativistic core potentials, and lighter ones no relativity.", "search": "The learned potential OrbMol-v2 searched each molecule's shapes, conformers and spins. It sought the path from random guesses with the bonds half made, and by drawing the free molecules together, and followed each saddle down on both sides. Isomers of one complex are taken to interconvert freely.", "structures": "The lowest few forms of each molecule and the lowest path's saddles were relaxed in ωB97X-D3(BJ), in def2-TZVP with def2-SVP on C and H. So were that path's intermediates, and the reactants' complex and the deepest one where the potential binds them by over 34 kJ/mol, in one whole spin. That functional also gave the harmonic vibrations (by finite differences), the dipoles, the Mayer bond orders and the Hirshfeld charges, whose free atoms are spherical, spin-restricted Hartree–Fock ones.", "energies": "Single points on those structures in def2-TZVPD, with no counterpoise correction. ωB97M-V is the main method, and each molecule has the spin that is lowest in it. Open shells are unrestricted, and so is a singlet saddle, pair's complex or molecule with a partly filled d shell, where ωB97X-D3(BJ) finds that lower. Those states were tested for stability only in that functional, from which the others start. The d⁰ molecules of Cr, Ru and Os were tested too, unless a doubt says otherwise, but are taken as open shells only where all four functionals prefer that by 8 kJ/mol or more, since exact exchange favours it. Other singlet molecules are restricted and untested. r²SCAN has no exact exchange, and usually puts barriers too low. Spin–orbit coupling is left out, but for the levels of free O, OH and halogen atoms, which are from separate first-order PBE0 runs in our DFT code.", "CCSD(T)": "On restricted Hartree–Fock orbitals with a frozen core, in def2-TZVPP, plus MP2's change on going to def2-QZVPP. It isn't extrapolated to a complete basis. Transition metals' outer s and p shells, and the d shells of Ga to Br and In to I, are correlated in these valence bases with no counterpoise correction, which overbinds their saddles and complexes (by up to 26 kJ/mol, or 39%, in a few tests in MP2).", "thermal_terms": "Ideal gases at 1 bar, of rigid rotors with unscaled harmonic vibrations, each in one conformer. The entropy of modes under about 100 cm⁻¹ is damped by Grimme's formula. All the methods share these terms.", "rates": "Transition-state theory from the free reactants over each saddle, with Eckart's tunnelling. That is in series with their meeting, as hard spheres 5 Å across, and with the products' parting, by detailed balance with such a meeting (or for a single product, with its falling apart at kT/h). They're forward rates, in the limit of high pressure, with any complex in a steady state. An error of 10 kJ/mol changes one eightfold at 300 °C. The shared entropies' error can be tenfold too, and isn't in the spread."}, "known_errors": ["Against measurements on small molecules, ωB97M-V missed three of our five marks. Its reaction enthalpies are off by 7 kJ/mol on average (8%) in 27 cases with no transition metal, which passed, and by 20 (24%) in 14 with one, which missed. Its 16 rates of abstraction are off threefold on average, which passed. Its 12 other rates are off twentyfold, and their changes between like cases by 106%, which missed. The worst are its only two of transition metals: Ti(NMe2)4 with NH3 is ten million times too slow, for no known reason, and Fe(CO)4 with H2, which changes spin, 20,000 times too fast. Its 20 activation energies are off by 7 kJ/mol (42%), which missed. In that order CCSD(T), which lacks that Ti case, is off by 6%, 16%, elevenfold, eightfold and 21%. Four more cases have no calculated rate. Nearly all the rates are of silanes and germanes, and none is of Mo, W, Ru, Rh or Ir, nor of an exchange between centres, a silylation, an addition to an oxo or a transfer of O.", "In 47 random cases with a rate, most of them small, a separate search from other random starts gave one over ten times higher in 1 (2%), by 300,000 times, and over ten times lower in 2.", "DFT refines only the potential's lowest saddle for a stage, unless that fails. "], "molecules": {"Ti(CH3)Cl3": {"spin": "singlet", "reacting_bonds": ["Ti–C 2.01 Å, order 1.20"], "dipole_D": 1.74, "symmetry_number": 3}, "BH3": {"spin": "singlet", "reacting_bonds": ["B–H 1.20 Å, order 0.98"], "charges_e": ["B +0.18"], "dipole_D": 0.0, "symmetry_number": 6}, "TiHCl3": {"spin": "singlet", "reacting_bonds": ["Ti–H 1.65 Å, order 0.97"], "dipole_D": 0.0, "symmetry_number": 3}, "BH2CH3": {"spin": "singlet", "reacting_bonds": ["B–C 1.56 Å, order 1.16"], "charges_e": ["B +0.18"], "dipole_D": 0.71, "symmetry_number": 1}}, "reaction_enthalpy_at_298_K_kJ_mol": {"ωB97M-V": 1.5, "PW6B95-D3(BJ)": 4.4, "PBE0-D3(BJ)": 3.7, "r²SCAN-D4": 7.6, "CCSD(T)": 9.1, "range": "7.6 kJ/mol, of values near zero", "signs": "too near zero to tell"}, "of_which_zero_point_kJ_mol": 2.9, "reaction_entropy_at_298_K_J_mol_K": 21.8, "ωB97M-V_reaction_free_energy_at_1_bar_kJ_mol": {"100 °C": -6.6, "200 °C": -8.6, "300 °C": -10.5, "400 °C": -12.4}, "paths": [{"whole_spin": "singlet", "tries": 216, "path": "The lowest found. A lower one may exist.", "stages": [{"saddle_between": "the reactants' complex and an intermediate with both the old and the new bonds, by descents in DFT", "imaginary_mode_cm-1": "100i", "enthalpy_over_the_free_reactants_at_298_K_kJ_mol": {"ωB97M-V": 4.1, "PW6B95-D3(BJ)": -0.6, "PBE0-D3(BJ)": -0.4, "r²SCAN-D4": -0.3, "CCSD(T)": 6.2, "range": "6.8 kJ/mol, of values near zero", "signs": "too near zero to tell"}, "of_which_zero_point_kJ_mol": 7.8, "entropy_at_298_K_J_mol_K": -129.2, "parting": ["Ti–C 2.04 Å, order 1.14", "B–H 1.20 Å, order 0.92"], "forming": ["Ti–H 2.71 Å, order 0.05", "B–C 2.70 Å, order 0.09"], "charge_on_the_first_reactants_atoms_e": 0.04, "structure_Å": "Ti 0.00 0.00 0.00; C -1.41 -1.42 0.39; H -2.11 -1.69 -0.43; H -0.91 -2.31 0.78; H -2.04 -0.97 1.18; Cl 0.51 0.62 2.01; Cl 1.77 -0.88 -0.90; Cl -0.95 1.66 -1.04; B -1.37 -1.98 -2.25; H -2.54 -2.04 -2.46; H -0.81 -0.93 -2.41; H -0.73 -2.96 -2.01"}], "lowest_complexes_found": [{"what": "the products' complex", "enthalpy_over_the_free_reactants_at_298_K_kJ_mol": {"ωB97M-V": -152.8, "PW6B95-D3(BJ)": -173.9, "PBE0-D3(BJ)": -182.4, "r²SCAN-D4": -178.3, "range": "29.6 kJ/mol, 17% of their mean size", "signs": "agree"}, "entropy_at_298_K_J_mol_K": -162.8, "parting": ["Ti–C 3.69 Å, order 0.00", "B–H 1.27 Å, order 0.64"], "forming": ["Ti–H 1.91 Å, order 0.32", "B–C 1.57 Å, order 1.23"], "other_bonds_between_the_two": ["Ti–B 2.11 Å, order 0.71", "Ti–H 1.91 Å, order 0.32", "Ti–H 1.91 Å, order 0.32"], "charge_on_the_first_reactants_atoms_e": 0.03}, {"what": "the reactants' complex", "enthalpy_over_the_free_reactants_at_298_K_kJ_mol": {"ωB97M-V": -60.1, "PW6B95-D3(BJ)": -73.0, "PBE0-D3(BJ)": -76.5, "r²SCAN-D4": -67.9, "range": "16.4 kJ/mol, 24% of their mean size", "signs": "agree"}, "entropy_at_298_K_J_mol_K": -152.1, "parting": ["Ti–C 2.04 Å, order 1.20", "B–H 1.24 Å, order 0.72"], "forming": ["Ti–H 2.01 Å, order 0.24", "B–C 3.14 Å, order 0.00"], "other_bonds_between_the_two": ["Ti–B 2.25 Å, order 0.43", "Ti–H 2.01 Å, order 0.24", "Cl–B 1.91 Å, order 0.85"], "charge_on_the_first_reactants_atoms_e": 0.1}]}], "rates": {"°C": [100, 200, 300, 400], "log10_rate_constant_cm3_per_molecule_and_s": {"ωB97M-V": [-13.8, -13.5, -13.3, -13.1], "PW6B95-D3(BJ)": [-13.1, -13.0, -12.9, -12.8], "PBE0-D3(BJ)": [-13.2, -13.0, -12.9, -12.8], "r²SCAN-D4": [-13.2, -13.0, -12.9, -12.8], "CCSD(T)": [-14.1, -13.7, -13.5, -13.3], "range": [1.0, 0.7, 0.6, 0.5]}, "ωB97M-V_log10_chance_per_collision": [-4.6, -4.3, -4.2, -4.0], "ωB97M-V_limited_at_300_°C_by": "a saddle", "ωB97M-V_tunnelling_factor_at_the_highest_saddle": [1.0, 1.0, 1.0, 1.0]}, "doubts": ["Some of these results are doubtful; see the notes after them."], "notes_on_the_results": {"doubts": ["In DFT the singlet path stops at an intermediate, and the rest of the way wasn't followed, so a higher saddle may have been missed.", "Its highest saddle lies below the free reactants in electronic energy, where transition-state theory overstates the rate. No barrier was sought on the way into the complex before it.", "At 100 °C and 1 bar a complex's free energy in ωB97M-V is 85 kJ/mol under both the free reactants' and the products'. So once collisions have cooled it the pair can be held there, and the products may come far more slowly than this rate, which counts only free reactants."]}, "run_times": ["search over shapes, conformers and spins, with the learned potential OrbMol-v2, 4 runs (4 to 8 atoms): 12 to 32 s each on 4 vCPUs (AMD EPYC, Intel Xeon).", "ωB97X-D3(BJ) relaxations and vibrations, and single points in four functionals, in PySCF, 2 runs (5 to 8 atoms): 83 to 237 s each on 8 vCPUs (AMD EPYC).", "ωB97X-D3(BJ) relaxations and vibrations, and single points in four functionals, in PySCF, 2 runs (4 to 7 atoms): 14 to 70 s each on 4 vCPUs (AMD EPYC, Intel Xeon).", "search for a reaction's path, with the learned potential OrbMol-v2, 2 runs (12 atoms): 403 to 472 s each on 16 vCPUs (AMD EPYC).", "ωB97X-D3(BJ) saddle search and vibrations, and single points in four functionals, in PySCF (12 atoms): 1,514 s on 8 vCPUs (AMD EPYC).", "ωB97X-D3(BJ) relaxation of a complex, its vibrations, and single points in four functionals, in PySCF, 2 runs (12 atoms): 542 to 550 s each on 8 vCPUs (AMD EPYC).", "CCSD(T) in a triple-zeta basis, and MP2 in that and a quadruple-zeta one, in PySCF (12 atoms): 1,608 s on 16 vCPUs (AMD EPYC).", "CCSD(T) in a triple-zeta basis, and MP2 in that and a quadruple-zeta one, in PySCF, 2 runs (5 to 8 atoms): 206 to 796 s each on 8 vCPUs (AMD EPYC, Intel Xeon).", "CCSD(T) in a triple-zeta basis, and MP2 in that and a quadruple-zeta one, in PySCF, 2 runs (4 to 7 atoms): 5 to 24 s each on 4 vCPUs (AMD EPYC)."]}